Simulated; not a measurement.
{"formula": "Zr4NiAg", "space_group": "P4/mcc", "property": "orbital make-up of the electronic states", "method": {"name": "r²SCAN, with Löwdin's projections of the states", "program": "our DFT code", "known_error": "In our tests on 61 crystals, our DFT code and VASP agreed within 0.05 eV on a centre and 1 point on a share nine times in ten, but another choice of orbitals often changes a share by 10 to 60% of itself, and typically moves a centre by 0.1 eV, or by 0.3 for an early metal's d and 0.7 for a metal's p."}, "notes": ["Our DFT code projects the states on free atoms' orbitals, made orthogonal by Löwdin's method, and our own script averages over energy, so counts and shares are approximate.", "A shell's centre is the mean energy of the middle 80% of its filled states, over all its element's atoms, and its marks are the means around their 10% and 90% points. Its count includes its share of the bonds, so a formally empty shell has one too.", "Energies are from the Fermi level, and states are counted down to −12 eV, or −17 for Zr 4d. A shell may have gaps between its marks, so its centre is a mean and needn't be a level. Weight in a distant band can pull a mark far out, and the centre too.", "Densities of states are of both spins, and are converged to about 5%, except beside narrow peaks and in dips. Those at the Fermi level are averaged over about 0.1 eV, so beside a steep edge they take in its tail.", "The rest of the states lies in shells that aren't named, such as most elements' outer s, or in no orbital, as between the atoms. Most metals' empty p shells aren't projected on, so their neighbours' counts and shares take in part of that weight."], "values": {"filled_shells": {"Zr 4d": {"electrons_per_atom": 3.1, "centre_eV": -1.43, "lower_mark_eV": -3.8, "upper_mark_eV": -0.3}, "Ni 3d": {"electrons_per_atom": 8.8, "centre_eV": -2.5, "lower_mark_eV": -3.2, "upper_mark_eV": -1.4}, "Ag 4d": {"electrons_per_atom": 9.7, "centre_eV": -5.79, "lower_mark_eV": -6.6, "upper_mark_eV": -4.8}}, "states_at_the_fermi_level_per_eV_per_atom": 1.04, "mean_states_per_eV_per_atom_in_ranges_from_the_fermi_level": {"−1.5 to 0 eV": 1.1, "−0.3 to 0 eV": 1.0, "0 to 0.3 eV": 1.31, "0 to 1.5 eV": 1.01}, "shares_at_the_fermi_level_percent": {"Zr 4d": 77, "Ni 3d": 6, "Ag 4d": 1, "the rest": 16}, "states_at_the_fermi_level_per_eV_per_atom_of_its_element": {"Zr 4d": 1.2, "Ni 3d": 0.39, "Ag 4d": 0.069}}, "structure": {"cell": {"a": 6.681, "c": 5.338}, "sites": [["Zr", "8m", 0.1453, 0.3277, 0], ["Ni", "2a", 0, 0, 0.25], ["Ag", "2c", 0.5, 0.5, 0.25]], "relaxed_in": "r²SCAN", "starting_structure": "a guess, made by putting other elements into a known structure and scaling its cell"}, "ground_state": {"method": "r²SCAN", "program": "our DFT code", "energy_above_hull_meV_per_atom": 60, "magnetic_order": "none"}, "notes_on_the_results": {"notes": ["Within 1.5 eV of the Fermi level the density of states, per eV and atom and averaged over about 0.1 eV, is highest (1.51) at −0.40 eV. It stays above half of that from −1.18 to +1.33 eV. Within 1.5 eV of the Fermi level it is lowest (0.54) at the lower end of that range."]}, "run_times": {"this_property": ["Our DFT code, r²SCAN single point with density of states (12 atoms, 252 k-points, 1,200-point k-mesh for the density of states): 24 s on 16 vCPUs (AMD EPYC)."]}}